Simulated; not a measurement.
{"material": "I4/mmm KrF₂(112) on P-3m1 CaCd₂As₂(10-11)", "family": "junctions of semiconductors and insulators", "design": {"substrate": "CaCd2As2", "film": "KrF2", "fit": 1}, "method": "Our DFT code. r²SCAN+rVV10 with PAW at 480 eV and a dipole correction, on two stoichiometric slabs that meet at one interface, in vacuum. A metal's slab is about 12 Å thick, and another's about 18 to 22 Å, or less in the densest crystals. The learned potential PET-MAD, with D3, thins the strained film, relaxes each slab's far face, and searches the placings of a few stored endings. It moves a magnetic metal, and some other magnets, only as a whole, and those thin as a usual metal does. For up to three pairs of endings, DFT then relaxes up to 6 Å on each side of the interface, with the rest of the film rigid, and the same atoms of each slab alone. The values are those of the pair with the highest work of separation less the cost of its two cuts, which is the potential's less what the bare slabs gain in DFT. Band edges are the unstrained bulk crystals' in HSE06, plus spin–orbit shifts from r²SCAN in VASP where an element is as heavy as Cu (in a magnet, only with Se, Br, Te or I). They are lined up by the atoms' potentials in each slab's middle, and followed to the interface along any field there. Where a metal's carriers enter r²SCAN's own bands, they are read just behind the relaxed atoms. The crystals were relaxed once beforehand in VASP's r²SCAN+rVV10, and PET-MAD ranked their faces.", "check_against_measurements": {"summary": "The valence offsets were compared with published measurements on 103 pairs, whatever face was measured, and the conduction offsets on 40, many of them derived from measured gaps. They were 0.91 and 0.93 eV off (root mean square). Half of the valence offsets were within 0.38 eV, but 19 missed by over 1 eV, and the worst by 3.9 eV. Sorted afterwards, those with a face that is said to be made neutral by a partly filled plane, or with a warning of a field, did no better than predicting no change, and those with a gap of over 6 eV were about 1.2 eV off. The work and the dipole are unchecked. About a fifth of the library was added after this comparison: most of its magnets, ordered alloys and semimetals, every crystal of over 24 atoms, and those with Pr, Nd or a noble gas.", "properties": {"valence offset": {"bar": "missed, with a mean error in a change of 0.92 eV, against a bar of 0.35 and 1.76 for predicting no change", "least_change_taken_as_resolved": "0.95 eV"}, "conduction offset": {"bar": "missed, with a mean error in a change of 0.70 eV, against a bar of 0.35 and 1.42 for predicting no change", "least_change_taken_as_resolved": "0.95 eV"}}}, "known_limit": "Our DFT code often warns that a k-mesh, which is shifted off Γ, lacks the crystal's symmetry. For 107 bulk crystals with that warning, the HSE06 gaps were within 0.1 eV of VASP's. Its effect on the slabs is untested.", "no_result": "In the learned potential PET-MAD the two crystals' atoms mix at once, so the search found no abrupt interface.", "run_times": ["HSE06 band edges of a bulk crystal in our DFT code, 2 runs (3 to 5 atoms): 5 to 9 s each on 16 vCPUs (AMD EPYC).", "r²SCAN+rVV10 potentials and edges of a bulk crystal in our DFT code, 2 runs (3 to 5 atoms): 4 s each on 16 vCPUs (AMD EPYC)."]}